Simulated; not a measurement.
{"formula": "FrCo5Se8", "space_group": "C2/m", "property": "Bader charges", "method": {"name": "r²SCAN, with Bader's analysis of the density", "program": "our DFT code", "known_error": "In our tests on over 100 crystals, our DFT code's and VASP's mean charges of an element differed by 0.01 e in the median, and by about 0.3 e at most, in perchlorates, where our DFT code's match a calculation with all the electrons."}, "notes": ["Sites are numbered by element in the order of the structure's list, and are given only where an element's atoms differ by 0.05 e or more.", "A Bader charge is not an oxidation state: in a salt it's usually smaller, and in an alloy it also counts how the atoms share the space.", "Our own script averages the atoms' charges, and gives any maximum of the density on a bond between two like atoms of a non-metal or metalloid to those atoms.", "Electrons between the atoms, as in an electride, count as an atom's unless the density has a maximum there.", "The values leave out spin–orbit coupling.", "The remaining notes are on the crystal's structure and ground state.", "Nearly all the compounds of Fr from which the hull is built are copies of like elements' compounds, so a missing competing phase is likelier than usual."], "caution": "The crystal's structure or ground state is in some doubt; see the notes after the results.", "values": {"mean_charges_e": {"Fr": 0.8, "Co": 0.6, "Se": -0.47}, "charges_of_unlike_sites_e": {"Se1": -0.46, "Se2": -0.54, "Se3": -0.41, "Se4": -0.49}, "mean_basin_volumes_Å3": {"Fr": 34.6, "Co": 10.4, "Se": 23.4}}, "structure": {"cell": {"a": 18.383, "b": 3.559, "c": 8.669, "beta": 105.2}, "sites": [["Fr", "2a", 0, 0, 0], ["Co", "2d", 0, 0.5, 0.5], ["Co", "4i", 0.1618, 0, 0.4885], ["Co", "4i", 0.2053, 0, 0.8257], ["Se", "4i", 0.0754, 0, 0.6425], ["Se", "4i", 0.2591, 0, 0.3436], ["Se", "4i", 0.3218, 0, 0.0179], ["Se", "4i", 0.4084, 0, 0.6508]], "relaxed_in": "r²SCAN", "starting_structure": "a guess, made by putting other elements into another crystal's structure, with its cell estimated from like compounds, by learned potentials and a fit to DFT's volumes"}, "ground_state": {"method": "r²SCAN", "program": "our DFT code", "energy_above_hull_meV_per_atom": 35, "magnetic_order": "none"}, "notes_on_the_results": {"notes": ["The remaining notes are on the crystal's structure and ground state.", "The ground state's bands, in r²SCAN, touch or overlap only slightly, and that functional can close a real gap.", "Spin–orbit coupling takes the ground state's density of states at the Fermi level from 0.08 to 0.12 per eV per atom."]}, "run_times": {"this_property": ["Our DFT code, r²SCAN single point with Bader charges (14 atoms, 405 k-points): 57 s on 16 vCPUs (Intel Xeon)."]}}